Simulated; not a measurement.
{"series": "Reactions with PH3 in the gas: protolysis, by its H–PH2, at a precursor's N(CH3)2", "what_changes": "the precursor, which may be a fragment of one or the product of its earlier exchanges, and may never have been made", "about": "These values are gathered from the members' own records, and the series may have further members that aren't given here. A pair of members is compared in the methods that have both. The methods disagree on it if two put it in opposite orders, each by more than any stated margin, and it's otherwise too close to tell if one is within that margin. Signs are counted likewise. A percentage is null where the mean size is within the margin. Agreement between methods doesn't show that they're right.", "quantities": [{"quantity": "the reaction's enthalpy at 298 K, in kJ/mol", "methods_and_checks": ["Single points in def2-TZVPD in PySCF, on ωB97X-D3(BJ) structures (or in a few cases ωB97X-V's) that the learned potential OrbMol-v2 proposed, with harmonic thermal terms. Each is one reaction of free molecules in the gas, which was listed by rule, and the pair may react faster in another way. Against measurements on small molecules, ωB97M-V missed three of our five marks. Its reaction enthalpies are off by 7 kJ/mol on average (8%) in 27 cases with no transition metal, which passed, and by 20 (24%) in 14 with one, which missed. Its 16 rates of abstraction are off threefold on average, which passed. Its 12 other rates are off twentyfold, and their changes between like cases by 106%, which missed. The worst are its only two of transition metals: Ti(NMe2)4 with NH3 is ten million times too slow, for no known reason, and Fe(CO)4 with H2, which changes spin, 20,000 times too fast. Its 20 activation energies are off by 7 kJ/mol (42%), which missed. In that order CCSD(T), which lacks that Ti case, is off by 6%, 16%, elevenfold, eightfold and 21%. Four more cases have no calculated rate. Nearly all the rates are of silanes and germanes, and none is of Mo, W, Ru, Rh or Ir, nor of an exchange between centres, a silylation, an addition to an oxo or a transfer of O."], "members": [{"member": "Al(N(CH3)2)3 + PH3 → Al(N(CH3)2)2(PH2) + HN(CH3)2", "ωB97M-V": 39.5, "PW6B95-D3(BJ)": 34.6, "PBE0-D3(BJ)": 26.4, "r²SCAN-D4": 34.9}, {"member": "Si(CH3)3(N(CH3)2) + PH3 → CH3Si(CH3)2PH2 + HN(CH3)2", "ωB97M-V": 40.4, "PW6B95-D3(BJ)": 33.2, "PBE0-D3(BJ)": 26.1, "r²SCAN-D4": 32.6}, {"member": "SiH(N(CH3)2)3 + PH3 → CH3N(CH3)SiH(PH2)N(CH3)CH3 + HN(CH3)2", "ωB97M-V": 57.1, "PW6B95-D3(BJ)": 48.4, "PBE0-D3(BJ)": 42.0, "r²SCAN-D4": 48.6}, {"member": "SiH3N(CH3)2 + PH3 → PH2SiH3 + HN(CH3)2", "ωB97M-V": 33.9, "PW6B95-D3(BJ)": 28.5, "PBE0-D3(BJ)": 21.6, "r²SCAN-D4": 26.6}], "agreement": {"margin": 4.0, "all methods": {"on_each_member's_sign": {"agree": 4, "disagree": 0}, "on_each_pair's_order": {"agree": 5, "disagree": 0, "too_close_to_tell": 1}}, "PW6B95-D3(BJ) against ωB97M-V": {"on_each_member's_sign": {"agree": 4, "disagree": 0}, "on_each_pair's_order": {"agree": 5, "disagree": 0, "too_close_to_tell": 1}, "mean_difference": -6.55, "mean_absolute_difference_as_percent_of_the_mean_size": 15.3, "mean_absolute_difference_in_changes_between_members_as_percent_of_their_mean_size": 18.7}, "PBE0-D3(BJ) against ωB97M-V": {"on_each_member's_sign": {"agree": 4, "disagree": 0}, "on_each_pair's_order": {"agree": 5, "disagree": 0, "too_close_to_tell": 1}, "mean_difference": -13.7, "mean_absolute_difference_as_percent_of_the_mean_size": 32.1, "mean_absolute_difference_in_changes_between_members_as_percent_of_their_mean_size": 13.6}, "r²SCAN-D4 against ωB97M-V": {"on_each_member's_sign": {"agree": 4, "disagree": 0}, "on_each_pair's_order": {"agree": 5, "disagree": 0, "too_close_to_tell": 1}, "mean_difference": -7.05, "mean_absolute_difference_as_percent_of_the_mean_size": 16.5, "mean_absolute_difference_in_changes_between_members_as_percent_of_their_mean_size": 17.3}}}, {"quantity": "the enthalpy of the fastest path's highest saddle over the free reactants at 298 K, in kJ/mol", "methods_and_checks": ["Single points in def2-TZVPD in PySCF, on ωB97X-D3(BJ) structures (or in a few cases ωB97X-V's) that the learned potential OrbMol-v2 proposed, with harmonic thermal terms. Each is one reaction of free molecules in the gas, which was listed by rule, and the pair may react faster in another way. Against measurements on small molecules, ωB97M-V missed three of our five marks. Its reaction enthalpies are off by 7 kJ/mol on average (8%) in 27 cases with no transition metal, which passed, and by 20 (24%) in 14 with one, which missed. Its 16 rates of abstraction are off threefold on average, which passed. Its 12 other rates are off twentyfold, and their changes between like cases by 106%, which missed. The worst are its only two of transition metals: Ti(NMe2)4 with NH3 is ten million times too slow, for no known reason, and Fe(CO)4 with H2, which changes spin, 20,000 times too fast. Its 20 activation energies are off by 7 kJ/mol (42%), which missed. In that order CCSD(T), which lacks that Ti case, is off by 6%, 16%, elevenfold, eightfold and 21%. Four more cases have no calculated rate. Nearly all the rates are of silanes and germanes, and none is of Mo, W, Ru, Rh or Ir, nor of an exchange between centres, a silylation, an addition to an oxo or a transfer of O."], "members": [{"member": "Al(N(CH3)2)3 + PH3 → Al(N(CH3)2)2(PH2) + HN(CH3)2", "ωB97M-V": 65.7, "PW6B95-D3(BJ)": 59.5, "PBE0-D3(BJ)": 41.8, "r²SCAN-D4": 42.4}, {"member": "Si(CH3)3(N(CH3)2) + PH3 → CH3Si(CH3)2PH2 + HN(CH3)2", "ωB97M-V": 142.7, "PW6B95-D3(BJ)": 140.2, "PBE0-D3(BJ)": 128.5, "r²SCAN-D4": 136.2}, {"member": "SiH(N(CH3)2)3 + PH3 → CH3N(CH3)SiH(PH2)N(CH3)CH3 + HN(CH3)2", "ωB97M-V": 138.2, "PW6B95-D3(BJ)": 133.2, "PBE0-D3(BJ)": 124.7, "r²SCAN-D4": 130.9}, {"member": "SiH3N(CH3)2 + PH3 → PH2SiH3 + HN(CH3)2", "ωB97M-V": 131.1, "PW6B95-D3(BJ)": 130.7, "PBE0-D3(BJ)": 113.0, "r²SCAN-D4": 117.2}], "agreement": {"margin": 4.0, "all methods": {"on_each_member's_sign": {"agree": 4, "disagree": 0}, "on_each_pair's_order": {"agree": 4, "disagree": 0, "too_close_to_tell": 2}}, "PW6B95-D3(BJ) against ωB97M-V": {"on_each_member's_sign": {"agree": 4, "disagree": 0}, "on_each_pair's_order": {"agree": 5, "disagree": 0, "too_close_to_tell": 1}, "mean_difference": -3.53, "mean_absolute_difference_as_percent_of_the_mean_size": 3.0, "mean_absolute_difference_in_changes_between_members_as_percent_of_their_mean_size": 8.4}, "PBE0-D3(BJ) against ωB97M-V": {"on_each_member's_sign": {"agree": 4, "disagree": 0}, "on_each_pair's_order": {"agree": 5, "disagree": 0, "too_close_to_tell": 1}, "mean_difference": -17.4, "mean_absolute_difference_as_percent_of_the_mean_size": 14.6, "mean_absolute_difference_in_changes_between_members_as_percent_of_their_mean_size": 14.7}, "r²SCAN-D4 against ωB97M-V": {"on_each_member's_sign": {"agree": 4, "disagree": 0}, "on_each_pair's_order": {"agree": 6, "disagree": 0}, "mean_difference": -12.7, "mean_absolute_difference_as_percent_of_the_mean_size": 10.7, "mean_absolute_difference_in_changes_between_members_as_percent_of_their_mean_size": 23.9}}}]}